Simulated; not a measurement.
{"formula": "GdYO3", "space_group": "Pnma", "property": "effective masses", "method": {"name": "r²SCAN without spin–orbit coupling or phonons, as the bare bands' conductivity masses, averaged over each edge's carriers at 300 K", "program": "The DFT code and BoltzTraP2 26.3.1", "known_error": "We have no test on magnets or on bands as narrow as its electrons' and holes', whose masses depend strongly on the functional, and whose real carriers often hop as small polarons."}, "notes": ["A carrier's mass is the harmonic mean over directions.", "The distance to the next band is the least at one k-point, among the states within 0.1 eV of the edge.", "Spin–orbit coupling on its heavy atoms can change the masses markedly.", "The moments are held in their order, which a real crystal may have lost at 300 K. Another order, even of nearly the same energy, can halve or double a heavy mass.", "Values are capped at 50 mₑ. A heavier mass is only rough, and the interpolation's noise can make it far too light.", "Coordinates of k are in the reciprocal axes of the conventional cell.", "The remaining notes are on the crystal's structure and ground state.", "The gap in r²SCAN is typically 20 to 30% too narrow, by our tests.", "r²SCAN can choose the wrong magnetic order, or give one to a crystal that really has none."], "caution": "Some of these results are doubtful; see the notes after them.", "structure": {"cell": {"a": 5.955, "b": 8.471, "c": 5.694}, "sites": [["Gd", "4c", 0.0531, 0.25, 0.4785], ["Y", "4a", 0, 0, 0], ["O", "4c", 0.4221, 0.25, 0.6492], ["O", "8d", 0.1911, 0.5802, 0.688]], "relaxed_in": "r²SCAN", "starting_structure": "a guess, made by putting other elements into another crystal's structure, and relaxing or resizing it with learned potentials"}, "values": {"electron_mass_mₑ": 31, "electron_masses_by_direction_mₑ": {"along c": 21, "along a": 29, "along b": "over 50"}, "electron_density_of_states_mass_mₑ": 21, "effective_density_of_conduction_states_at_300_K_per_cm3": 2.5e+21, "conduction_bottom_at": "zone-boundary point k = (0.5, 0.5, 0.5)", "distance_to_the_next_conduction_band_of_its_spin_eV": 0.0, "hole_mass_mₑ": 4.3, "hole_masses_by_direction_mₑ": {"along b": 3.2, "along a": 5.1, "along c": 5.2}, "hole_density_of_states_mass_mₑ": 3.6, "effective_density_of_valence_states_at_300_K_per_cm3": 1.7e+20, "valence_top_at": "Γ", "distance_to_the_next_valence_band_of_its_spin_eV": 0.01}, "ground_state": {"method": "r²SCAN", "program": "dft", "energy_above_hull_meV_per_atom": 76, "magnetic_order": "antiferromagnetic"}, "notes_on_the_results": {"notes": ["Electrons, whose edge lies at the zone-boundary point k = (0.5, 0.5, 0.5): 20.8 mₑ along c, 29.3 along a and 65 along b, with a harmonic mean of 30.7. Their density-of-states mass, with all bands and valleys, is 21.3 mₑ. Two bands of one spin meet at the edge.", "HSE06 puts the conduction bottom at Γ, so the electrons' masses may differ from these.", "The conduction bottom is probably gadolinium's empty 4f level, as it chiefly was in 161 of the 162 similar crystals with such heavy electrons whose edges we analysed. The electrons' masses then depend strongly on where that level falls, and in one repeat a second code's was nearly three times as heavy.", "The remaining notes are on the crystal's structure and ground state.", "Another structure of this formula, one built by analogy with a form of GdErO₃, in space group C2, lies 73 meV per atom below the crystal."]}, "run_times": {"this_property": ["r²SCAN single point with band energies, 5 runs (20 atoms, 150 k-points, spin-polarised): from 33 s (bands at 45 k-points) to 2.4 min (bands at 320 k-points) on 16 vCPUs (AMD EPYC), summing to 7.2 min.", "BoltzTraP2, band interpolation and Boltzmann transport (20 atoms, 44 bands, 362 irreducible k-points): 16 s on 4 vCPUs (AMD EPYC).", "Together these used 1.9 vCPU-hours."]}}